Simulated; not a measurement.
{"formula": "FrLiCmO3", "space_group": "Cmcm", "property": "magnetic ordering temperature, exchange couplings and magnons", "method": {"name": "r²SCAN linear response, with a classical Monte Carlo", "program": "The DFT code and UppASD 6.0.2", "known_error": "Our tests had too few crystals with such spins to give its error, but a weak ferromagnet's temperature can be over ten times too high."}, "notes": ["These values belong to the calculated collinear order, which may well not be the real one, and another order would have others.", "The spins are turned slightly, with all the electrons free to relax, and the energy is mapped on E = −Σ J e·e over pairs of unit vectors, so a positive J favours parallel spins.", "The response is on a k-mesh of 540 points, with 132 empty bands and a smearing of 0.1 eV.", "The Curie–Weiss temperature is much rougher than an ordering temperature, and can have the wrong sign where couplings compete.", "An element's sites are numbered as they come in the structure.", "The remaining notes are on the crystal's structure and ground state.", "Nearly all the compounds of Cm and Fr from which the hull is built are copies of like elements' compounds, so a missing competing phase is likelier than usual.", "Without a U, r²SCAN can turn an insulating oxide or halide with moments into a metal.", "r²SCAN can choose the wrong magnetic order in a metal."], "caution": "Some of these results are doubtful; see the notes after them.", "values": {"curie_temperature_K": null}, "structure": {"cell": {"a": 3.589, "b": 13.298, "c": 8.946}, "sites": [["Fr", "4c", 0, 0.2653, 0.25], ["Li", "4c", 0, 0.5434, 0.25], ["Cm", "4a", 0, 0, 0], ["O", "4c", 0, 0.9752, 0.25], ["O", "8f", 0, 0.401, 0.551]], "relaxed_in": "r²SCAN", "starting_structure": "a guess, made by putting other elements into another crystal's structure, with its cell estimated from like compounds, by learned potentials and a fit to DFT's volumes"}, "ground_state": {"method": "r²SCAN", "program": "dft", "energy_above_hull_meV_per_atom": 0, "magnetic_order": "ferromagnetic", "kind_of_order_is_decided_in_this_method": false}, "notes_on_the_results": {"notes": ["Because of the f moments of Cm, none of the figures below is given as a value.", "An oxide or a halide without a gap is often a false metal, whose couplings can be far from the real crystal's.", "In this calculation it is a metal. Its spins are Cm 6.00 μB, with what they induce around them. The moment on O2 (0.14 μB) counts as induced, and not as a spin. Spin–orbit coupling is left out, and the functional describes the f moments of Cm badly, so what follows may be far from the truth.", "The chief couplings in meV, each with the first atom's number of such neighbours: Cm–Cm +18.9 (2 at 3.59 Å), +26.0 (2 at 4.47 Å), +1.9 (2 at 7.18 Å), +0.16 (4 at 8.55 Å), +4.4 (2 at 8.95 Å).", "All of one atom's couplings add up to: Cm +101 meV. The model fades them out between 7 and 14 Å, and each sum is of the faded ones, though the chief couplings are given whole.", "In the model this order is stable against every small turn, so no spiral, canting or other order lies lower.", "In a classical Monte Carlo (UppASD) it orders at 223 K, against 392 K in mean field. In one direction its order has next to no stiffness, since its layers or chains are hardly coupled or since couplings cancel, and a lone layer or chain of such spins never quite orders. So the Monte Carlo's figure is only an estimate: the temperature at which the order spreads across the finite sample that was simulated, or across one of its layers. Whether and where the real crystal orders would depend on its anisotropy and on quantum fluctuations, which are left out. The Curie–Weiss temperature is +392 K.", "Magnons, by UppASD's linear spin-wave theory without anisotropy: their band is 60 meV wide, and the stiffness D of ħω = Dq² is 60 meV Å², the geometric mean of three principal values that run from 6.6 to 270. That is an exchange stiffness A of 1.3 pJ/m. The higher magnons would be broadened by the electrons' spin flips.", "The remaining notes are on the crystal's structure and ground state.", "The magnetic order is undecided, since the lowest states are too close to rank with confidence."]}, "run_times": {"this_property": ["r²SCAN single point (12 atoms, 80 k-points, spin-polarised, light settings): 58 s on 4 vCPUs (Intel Xeon).", "r²SCAN single point with exchange couplings (12 atoms, 540 k-points, spin-polarised): 60 min on 16 vCPUs (Intel Xeon).", "UppASD, classical Heisenberg Monte Carlo temperature scan with the model's ground state and spin waves (2 spins and 98 couplings per cell, supercells of some thousands of spins): 27 s on 16 vCPUs (AMD EPYC).", "Together these used 16 vCPU-hours."]}}